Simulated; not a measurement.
{"material": "P-3m1 BaMg₂As₂(0001) on P-4m2 Ga₂AsP(100) [zincblende (110)]", "family": "junctions of semiconductors and insulators", "design": {"substrate": "Ga2AsP", "film": "BaMg2As2", "fit": 1}, "method": "One abrupt interface between two stoichiometric slabs in vacuum, at 0 K, with the film strained to the substrate. Indices are on the axes of each space group's standard setting. Each crystal was relaxed beforehand in r²SCAN+rVV10 in VASP. The learned potential PET-MAD ranked its faces and endings, and with D3 chose the arrangement, and but for magnetic metals and some other magnets set the film's thinning and inner displacements and each slab's far face, which DFT holds as they are. r²SCAN+rVV10 in our DFT code (PAW, 480 eV, dipole correction) relaxed up to 6 Å on each side of the interface, and the same atoms of each slab alone, for up to three pairs of endings. The values are those of the pair with the highest work of separation less the cost of its two cuts, which is the potential's less what the bare slabs gain in DFT. Band edges are those of the unstrained bulk crystals in HSE06, plus any spin–orbit shift from r²SCAN in VASP, lined up by the atoms' potentials in each slab's middle, and followed to the interface along any field there.", "check_against_measurements": {"summary": "The valence offsets were compared with published measurements on 103 pairs, whatever face was measured, and the conduction offsets on 40, many of them derived from measured gaps. They were 0.91 and 0.93 eV off (root mean square). Half of the valence offsets were within 0.38 eV, but 19 missed by over 1 eV, and the worst by 3.9 eV. Sorted afterwards, those with a face that is said to be made neutral by a partly filled plane, or with a warning of a field, did no better than predicting no change, and those with a gap of over 6 eV were about 1.2 eV off. The work and the dipole are unchecked. About a fifth of the library was added after this comparison: most of its magnets, ordered alloys and semimetals, every crystal of over 24 atoms, and those with Pr, Nd or a noble gas.", "properties": {"valence offset": {"bar": "missed, with a mean error in a change of 0.92 eV, against a bar of 0.35 and 1.76 for predicting no change", "least_change_taken_as_resolved": "0.95 eV"}, "conduction offset": {"bar": "missed, with a mean error in a change of 0.70 eV, against a bar of 0.35 and 1.42 for predicting no change", "least_change_taken_as_resolved": "0.95 eV"}}}, "warnings": ["Under this face, Ga₂AsP's ordered cell has planes with unlike shares of As and P, where a random alloy's are alike. So its bare levels and the values belong to this ordering and ending, and needn't be the alloy's.", "Ga₂AsP is a small ordered cell, which stands for a crystal whose mixed atoms are usually disordered. Its gap and band edges may differ from a random one's by a few tenths of an eV.", "Nothing tests how far the two crystals would react in time, or whether this interface could be grown. Other faces, endings or oxygen contents can give very different values."], "substrate": {"formula": "Ga2AsP", "space_group": "P-4m2", "lattice_lengths_A": [3.912, 3.912, 5.561], "face": "(100)", "cells_in_the_ending": 1, "outer_planes_before_relaxing": "GaP, GaAs at 2.0 Å", "on_the_relaxed_bare_face": "each element's outermost atom lies at a depth of 0.0 Å for P, 0.5 Å for Ga and 2.1 Å for As", "hse06_gap_eV": 1.76, "r2scan_rvv10_gap_without_spin_orbit_coupling_eV": 1.45, "spin_orbit_coupling_included": true, "bare_ionisation_energy_eV": 5.4, "bare_electron_affinity_eV": 3.64}, "film": {"formula": "BaMg2As2", "space_group": "P-3m1", "lattice_lengths_A": [4.468, 4.468, 7.729], "face": "(0001)", "cells_in_the_ending": 1, "outer_planes_before_relaxing": "Mg, As at 0.8 Å, Ba at 2.9 Å", "on_the_relaxed_bare_face": "each element's outermost atom lies at a depth of 0.0 Å for Mg, 0.6 Å for As and 2.8 Å for Ba", "note": "The lattice lengths are the unstrained crystal's, and the bare levels the strained film's.", "hse06_gap_eV": 1.57, "r2scan_rvv10_gap_without_spin_orbit_coupling_eV": 1.4, "spin_orbit_coupling_included": true, "bare_ionisation_energy_eV": 4.28, "bare_electron_affinity_eV": 2.7}, "fit": "5 cells of BaMg₂As₂(0001) on 4 of Ga₂AsP(100), with [1-100] along [010], in 87.0 Å² and 171 atoms; the film is strained by +1.1% and −0.4% in the plane and −0.1% along its normal", "values": {"valence_offset_eV": -0.27, "conduction_offset_eV": -0.46, "work_of_separation_J_per_m2": 0.9, "shortest_distance_across_A": 2.46, "interface_dipole_eV": -1.4, "alignment": "staggered (type II), with the lower conduction edge in BaMg₂As₂ and the higher valence edge in Ga₂AsP"}, "standard_errors": {}, "definitions": {"valence_offset_eV": "The film's valence edge less the substrate's.", "conduction_offset_eV": "The film's conduction edge less the substrate's.", "work_of_separation_J_per_m2": "The energy to part the interface into two relaxed slabs, with the film still strained.", "shortest_distance_across_A": "The shortest distance between an atom of the substrate and one of the film.", "interface_dipole_eV": "How far joining raises the film's levels against the substrate's, from where a common vacuum level puts them."}, "search": ["the learned potential PET-MAD, with D3's dispersion, relaxed 32 placings of 2 pairs of endings, and has a work of separation of 0.88 J/m² for this one", "Ga₂AsP ends, before relaxing and in one cell of its face, in GaP, GaAs at 2.0 Å", "BaMg₂As₂ ends, before relaxing and in one cell of its face, in Mg, As at 0.8 Å, Ba at 2.9 Å", "Ga₂AsP's indices are on its ordered cell's axes, and its (100) is the (110) face of its parent zincblende"], "other_endings": ["in the same DFT with Ga₂AsP ending in GaAs, GaP at 2.0 Å, which ranks 0.22 J/m² behind: valence offset +0.03 eV, conduction offset −0.16 eV, dipole −1.08 eV and work of separation 0.67 J/m², with a bare ionisation energy of 5.38 eV for Ga₂AsP and Mg–As nearest across (its joined cell's furthest atom, of As, moved 0.63 Å)"], "bonding": "shortest distance across 2.46 Å (Mg–P, the film's atom first); contacts within 1.17 times their covalent radii and 0.7 Å of both atoms' shortest: Mg–P 5.7 per nm² at 2.46–2.89 Å, As–Ga 3.4 per nm² at 2.56–2.68 Å, Mg–Ga 1.1 per nm² at 2.96 Å", "structure": {"cell_A": [[-7.824, 0.0, 0.0], [-3.912, -11.122, 0.0], [0.0, 0.0, 60.48]], "symbols": "Ga As Ga P Ga As Ga P Ga As Ga P Ga As Ga P Ga As Ga P Ga As Ga P Ga As Ga P Ga As Ga P Ga As Ga P Ga As Ga P Ga As Ga P Ga As Ga P Ga As Ga P Ga As Ga P Ga As Ga P Ga As Ga P Ga As Ga P Ga As Ga P Ga As Ga P Ga As Ga P Ga As Ga P Ga As Ga P Ga As Ga P Ga As Ga P Mg As Ba As Mg Mg As Ba As Mg Mg As Ba As Mg Mg As Ba As Mg Mg As Ba As Mg Mg As Ba As Mg Mg As Ba As Mg Mg As Ba As Mg Mg As Ba As Mg Mg As Ba As Mg Mg As Ba As Mg Mg As Ba As Mg Mg As Ba As Mg Mg As Ba As Mg Mg As Ba As Mg", "substrate_atoms": 96, "positions_from_the_learned_potential_A": [[-5.87, -1.01, 8.45], [-7.82, -5.39, 7.72], [-7.82, -4.13, 9.84], [-5.86, -2.78, 9.99], [-5.86, -1.41, 11.94], [-7.82, -5.52, 11.88], [-7.82, -4.12, 13.87], [-5.87, -2.78, 13.87], [-5.87, -1.44, 15.82], [-7.82, -5.56, 15.82], [-7.82, -4.12, 17.78], [-5.87, -2.78, 17.78], [-5.87, -1.44, 19.73], [-7.82, -5.56, 19.73], [-7.82, -4.12, 21.69], [-5.87, -2.78, 21.69], [-5.87, -1.44, 23.65], [-7.82, -5.56, 23.65], [-7.82, -4.1, 25.56], [-5.87, -2.77, 25.57], [-5.89, -1.36, 27.47], [-7.84, -5.61, 27.47], [-7.84, -3.84, 29.05], [-5.86, -2.75, 29.34], [-1.96, -1.01, 8.45], [-3.91, -5.39, 7.72], [-3.91, -4.13, 9.84], [-1.95, -2.78, 9.99], [-1.95, -1.41, 11.94], [-3.91, -5.52, 11.88], [-3.91, -4.12, 13.87], [-1.96, -2.78, 13.87], [-1.96, -1.44, 15.82], [-3.91, -5.56, 15.82], [-3.91, -4.12, 17.78], [-1.96, -2.78, 17.78], [-1.96, -1.44, 19.73], [-3.91, -5.56, 19.73], [-3.91, -4.12, 21.69], [-1.96, -2.78, 21.69], [-1.96, -1.44, 23.65], [-3.91, -5.56, 23.65], [-3.92, -4.15, 25.66], [-1.96, -2.8, 25.57], [-1.92, -1.46, 27.52], [-3.91, -5.58, 27.66], [-3.92, -4.07, 29.63], [-1.94, -2.67, 29.6], [-5.87, -6.57, 8.45], [-7.82, -10.95, 7.72], [-7.82, -9.69, 9.84], [-5.86, -8.34, 9.99], [-5.86, -6.97, 11.94], [-7.82, -11.08, 11.88], [-7.82, -9.68, 13.87], [-5.87, -8.34, 13.87], [-5.87, -7.0, 15.82], [-3.91, 0.0, 15.82], [-7.82, -9.68, 17.78], [-5.87, -8.34, 17.78], [-5.87, -7.0, 19.73], [-3.91, 0.0, 19.73], [-7.82, -9.68, 21.69], [-5.87, -8.34, 21.69], [-5.87, -7.0, 23.65], [-3.91, 0.0, 23.65], [-7.81, -9.7, 25.63], [-5.86, -8.36, 25.56], [-5.87, -7.03, 27.5], [-3.88, -0.04, 27.58], [-7.84, -9.78, 29.58], [-5.99, -8.24, 29.46], [-9.78, -6.57, 8.45], [-3.91, -10.95, 7.72], [-3.91, -9.69, 9.84], [-9.78, -8.34, 9.99], [-9.78, -6.97, 11.94], [-3.91, -11.08, 11.88], [-3.91, -9.68, 13.87], [-9.78, -8.34, 13.87], [-9.78, -7.0, 15.82], [0.0, 0.0, 15.82], [-3.91, -9.68, 17.78], [-9.78, -8.34, 17.78], [-9.78, -7.0, 19.73], [0.0, 0.0, 19.73], [-3.91, -9.68, 21.69], [-9.78, -8.34, 21.69], [-9.78, -7.0, 23.65], [0.0, 0.0, 23.65], [-3.92, -9.73, 25.67], [-9.79, -8.38, 25.56], [-9.81, -7.02, 27.48], [-3.94, -11.08, 27.73], [-3.96, -9.35, 29.66], [-9.72, -8.32, 29.39], [-4.08, -0.01, 52.76], [-9.3, -8.91, 52.19], [-6.69, -8.91, 50.0], [-4.09, -0.01, 47.9], [-9.31, -8.91, 47.1], [-4.08, -0.01, 45.21], [-9.3, -8.91, 44.41], [-6.7, -8.91, 42.29], [-4.09, -0.01, 40.18], [-9.31, -8.91, 39.38], [-4.08, -0.01, 37.49], [-9.3, -8.91, 36.69], [-6.71, -8.93, 34.52], [-8.0, -10.97, 31.96], [-9.41, -8.59, 31.82], [-7.99, -2.24, 52.76], [-1.48, -0.01, 52.19], [-6.69, -0.01, 50.0], [-8.0, -2.23, 47.9], [-1.49, -0.01, 47.1], [-7.99, -2.23, 45.21], [-1.48, -0.01, 44.41], [-6.7, -0.01, 42.29], [-8.0, -2.23, 40.18], [-1.49, -0.01, 39.38], [-7.99, -2.23, 37.49], [-1.48, -0.01, 36.69], [-10.61, -11.1, 34.61], [-8.0, -2.27, 32.87], [-1.52, -0.5, 31.53], [-7.99, -6.68, 52.76], [-9.3, -4.46, 52.19], [-6.69, -4.46, 50.0], [-8.0, -6.68, 47.9], [-9.31, -4.46, 47.1], [-7.99, -6.68, 45.21], [-9.3, -4.46, 44.41], [-6.7, -4.46, 42.29], [-8.0, -6.68, 40.18], [-9.31, -4.46, 39.38], [-7.99, -6.68, 37.49], [-9.3, -4.46, 36.69], [-6.64, -4.48, 34.62], [-8.02, -6.57, 32.69], [-9.26, -4.38, 31.84], [-4.08, -4.46, 52.76], [-5.39, -2.24, 52.19], [-2.78, -2.23, 50.0], [-4.09, -4.46, 47.9], [-5.4, -2.24, 47.1], [-4.08, -4.46, 45.21], [-5.39, -2.23, 44.41], [-2.78, -2.23, 42.29], [-4.09, -4.46, 40.18], [-5.4, -2.24, 39.38], [-4.08, -4.46, 37.49], [-5.39, -2.23, 36.69], [-2.82, -2.22, 34.61], [-4.13, -4.55, 32.13], [-5.61, -2.08, 31.7], [-4.08, -8.91, 52.76], [-5.39, -6.69, 52.19], [-2.78, -6.68, 50.0], [-4.09, -8.91, 47.9], [-5.4, -6.68, 47.1], [-4.08, -8.91, 45.21], [-5.39, -6.68, 44.41], [-2.78, -6.68, 42.29], [-4.09, -8.91, 40.18], [-5.4, -6.68, 39.38], [-4.08, -8.91, 37.49], [-5.39, -6.68, 36.69], [-2.83, -6.67, 34.58], [-4.15, -9.19, 32.32], [-5.59, -6.87, 31.59]], "relaxed_positions_A": [[-5.87, -1.01, 8.45], [-7.82, -5.39, 7.72], [-7.82, -4.13, 9.84], [-5.86, -2.78, 9.99], [-5.86, -1.41, 11.94], [-7.82, -5.52, 11.88], [-7.82, -4.12, 13.87], [-5.87, -2.78, 13.87], [-5.87, -1.44, 15.82], [-7.82, -5.56, 15.82], [-7.82, -4.12, 17.78], [-5.87, -2.78, 17.78], [-5.87, -1.44, 19.73], [-7.82, -5.56, 19.73], [-7.82, -4.12, 21.69], [-5.87, -2.78, 21.69], [-5.87, -1.44, 23.65], [-7.82, -5.56, 23.65], [-7.82, -4.1, 25.56], [-5.87, -2.77, 25.58], [-5.89, -1.36, 27.48], [-7.85, -5.6, 27.49], [-7.84, -3.83, 29.06], [-5.85, -2.74, 29.35], [-1.96, -1.01, 8.45], [-3.91, -5.39, 7.72], [-3.91, -4.13, 9.84], [-1.95, -2.78, 9.99], [-1.95, -1.41, 11.94], [-3.91, -5.52, 11.88], [-3.91, -4.12, 13.87], [-1.96, -2.78, 13.87], [-1.96, -1.44, 15.82], [-3.91, -5.56, 15.82], [-3.91, -4.12, 17.78], [-1.96, -2.78, 17.78], [-1.96, -1.44, 19.73], [-3.91, -5.56, 19.73], [-3.91, -4.12, 21.69], [-1.96, -2.78, 21.69], [-1.96, -1.44, 23.65], [-3.91, -5.56, 23.65], [-3.93, -4.15, 25.66], [-1.97, -2.8, 25.58], [-1.92, -1.47, 27.51], [-3.91, -5.58, 27.67], [-3.92, -4.06, 29.63], [-1.95, -2.65, 29.61], [-5.87, -6.57, 8.45], [-7.82, -10.95, 7.72], [-7.82, -9.69, 9.84], [-5.86, -8.34, 9.99], [-5.86, -6.97, 11.94], [-7.82, -11.08, 11.88], [-7.82, -9.68, 13.87], [-5.87, -8.34, 13.87], [-5.87, -7.0, 15.82], [-3.91, 0.0, 15.82], [-7.82, -9.68, 17.78], [-5.87, -8.34, 17.78], [-5.87, -7.0, 19.73], [-3.91, 0.0, 19.73], [-7.82, -9.68, 21.69], [-5.87, -8.34, 21.69], [-5.87, -7.0, 23.65], [-3.91, 0.0, 23.65], [-7.81, -9.69, 25.63], [-5.86, -8.35, 25.57], [-5.88, -7.02, 27.51], [-3.87, -0.04, 27.59], [-7.85, -9.78, 29.6], [-6.0, -8.23, 29.47], [-9.78, -6.57, 8.45], [-3.91, -10.95, 7.72], [-3.91, -9.69, 9.84], [-9.78, -8.34, 9.99], [-9.78, -6.97, 11.94], [-3.91, -11.08, 11.88], [-3.91, -9.68, 13.87], [-9.78, -8.34, 13.87], [-9.78, -7.0, 15.82], [0.0, 0.0, 15.82], [-3.91, -9.68, 17.78], [-9.78, -8.34, 17.78], [-9.78, -7.0, 19.73], [0.0, 0.0, 19.73], [-3.91, -9.68, 21.69], [-9.78, -8.34, 21.69], [-9.78, -7.0, 23.65], [0.0, 0.0, 23.65], [-3.92, -9.72, 25.67], [-9.79, -8.38, 25.57], [-9.8, -7.02, 27.48], [-3.94, -11.07, 27.74], [-3.96, -9.34, 29.67], [-9.72, -8.32, 29.39], [-4.07, -0.02, 52.77], [-9.3, -8.92, 52.2], [-6.68, -8.91, 50.01], [-4.08, -0.01, 47.91], [-9.31, -8.91, 47.11], [-4.08, -0.01, 45.21], [-9.3, -8.91, 44.42], [-6.69, -8.91, 42.3], [-4.08, -0.01, 40.19], [-9.31, -8.91, 39.39], [-4.08, -0.01, 37.49], [-9.3, -8.91, 36.7], [-6.7, -8.94, 34.52], [-7.99, -10.96, 31.98], [-9.41, -8.59, 31.82], [-7.99, -2.24, 52.77], [-1.47, -0.02, 52.2], [-6.68, -0.01, 50.01], [-8.0, -2.24, 47.91], [-1.48, -0.02, 47.11], [-7.99, -2.24, 45.21], [-1.48, -0.01, 44.42], [-6.69, -0.01, 42.3], [-8.0, -2.24, 40.19], [-1.48, -0.02, 39.39], [-7.99, -2.24, 37.49], [-1.48, -0.01, 36.7], [-10.61, -11.11, 34.6], [-7.99, -2.27, 32.87], [-1.51, -0.52, 31.49], [-7.99, -6.69, 52.77], [-9.3, -4.47, 52.2], [-6.68, -4.46, 50.01], [-8.0, -6.69, 47.91], [-9.31, -4.46, 47.11], [-7.99, -6.69, 45.21], [-9.3, -4.46, 44.42], [-6.69, -4.46, 42.3], [-8.0, -6.69, 40.19], [-9.31, -4.46, 39.39], [-7.99, -6.69, 37.49], [-9.3, -4.46, 36.7], [-6.63, -4.48, 34.62], [-8.02, -6.58, 32.71], [-9.24, -4.39, 31.85], [-4.07, -4.47, 52.77], [-5.39, -2.24, 52.2], [-2.77, -2.24, 50.01], [-4.08, -4.46, 47.91], [-5.39, -2.24, 47.11], [-4.08, -4.46, 45.21], [-5.39, -2.24, 44.42], [-2.78, -2.24, 42.3], [-4.08, -4.46, 40.19], [-5.39, -2.24, 39.39], [-4.08, -4.46, 37.49], [-5.39, -2.24, 36.7], [-2.81, -2.23, 34.6], [-4.12, -4.55, 32.14], [-5.61, -2.06, 31.7], [-4.07, -8.91, 52.77], [-5.39, -6.69, 52.2], [-2.77, -6.69, 50.01], [-4.08, -8.91, 47.91], [-5.39, -6.69, 47.11], [-4.08, -8.91, 45.21], [-5.39, -6.69, 44.42], [-2.78, -6.69, 42.3], [-4.08, -8.91, 40.19], [-5.39, -6.69, 39.39], [-4.08, -8.91, 37.49], [-5.39, -6.69, 36.7], [-2.82, -6.68, 34.58], [-4.15, -9.18, 32.34], [-5.59, -6.86, 31.58]], "largest_force_eV_per_A": 0.023}, "run_times": ["structure search with the learned potential PET-MAD and D3 (171 atoms): 354 s on 16 vCPUs (AMD EPYC).", "r²SCAN+rVV10 potentials and edges of a bulk crystal in our DFT code, 2 runs (4 to 5 atoms): 4 to 7 s each on 16 vCPUs (AMD EPYC, Intel Xeon).", "HSE06 band edges of a bulk crystal in our DFT code, 2 runs (4 to 5 atoms): 6 s each on 16 vCPUs (AMD EPYC).", "r²SCAN+rVV10 relaxation of a slab in our DFT code, 5 runs (75 to 171 atoms): 49 to 629 s each on 16 vCPUs (AMD EPYC, Intel Xeon).", "r²SCAN+rVV10 single point of a slab in our DFT code, 5 runs (75 to 171 atoms): 87 to 701 s each on 16 vCPUs (AMD EPYC, Intel Xeon)."]}